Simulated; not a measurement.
{"reaction": "Pt(CH2CHCH2)2 + CH4 → PtH(CH2CHCH2)2(CH3)", "what": "Oxidative addition in the gas: the metal inserts into the C–H bond of CH4.", "abbreviations": {"CH2CHCH2": "allyl"}, "about": "One reaction of two uncharged molecules in the gas. The first is a precursor for atomic layer or chemical vapour deposition, a fragment of one or the product of its earlier exchanges, and the other a co-reactant, etchant, by-product or radical that it may meet. Such reactions run where doses overlap, and are only analogues of those on a surface. The reaction was listed by rule, so the same pair may react faster in another way, and its molecules may never have been made. Each is taken as a monomer, though some, such as BH3 and many of Al's, dimerise. Formulas show which atoms are joined, and no multiple bonds.", "method": {"program": "PySCF 2.15.1, in Gaussian basis sets with density fitting. Elements beyond Kr have scalar-relativistic core potentials, and lighter ones no relativity.", "search": "The learned potential OrbMol-v2 searched each molecule's shapes, conformers and spins. It sought the path from random guesses with the bonds half made, and by drawing the free molecules together, and followed each saddle down on both sides. Isomers of one complex are taken to interconvert freely.", "structures": "The lowest few forms of each molecule and the lowest path's saddles were relaxed in ωB97X-D3(BJ), in def2-TZVP with def2-SVP on C and H. So were that path's intermediates, and the reactants' complex and the deepest one where the potential binds them by over 34 kJ/mol, in one whole spin. That functional also gave the harmonic vibrations (by finite differences), the dipoles, the Mayer bond orders and the Hirshfeld charges, whose free atoms are spherical, spin-restricted Hartree–Fock ones.", "energies": "Single points on those structures in def2-TZVPD, with no counterpoise correction. ωB97M-V is the main method, and each molecule has the spin that is lowest in it. Open shells are unrestricted, and so is a singlet saddle, pair's complex or molecule with a partly filled d shell, where ωB97X-D3(BJ) finds that lower. Those states were tested for stability only in that functional, from which the others start. The d⁰ molecules of Cr, Ru and Os were tested too, unless a doubt says otherwise, but are taken as open shells only where all four functionals prefer that by 8 kJ/mol or more, since exact exchange favours it. Other singlet molecules are restricted and untested. r²SCAN has no exact exchange, and usually puts barriers too low. Spin–orbit coupling is left out, but for the levels of free O, OH and halogen atoms, which are from separate first-order PBE0 runs in our DFT code.", "CCSD(T)": "On restricted Hartree–Fock orbitals with a frozen core, in def2-TZVPP, plus MP2's change on going to def2-QZVPP. It isn't extrapolated to a complete basis. Transition metals' outer s and p shells, and the d shells of Ga to Br and In to I, are correlated in these valence bases with no counterpoise correction, which overbinds their saddles and complexes (by up to 26 kJ/mol, or 39%, in a few tests in MP2).", "thermal_terms": "Ideal gases at 1 bar, of rigid rotors with unscaled harmonic vibrations, each in one conformer. The entropy of modes under about 100 cm⁻¹ is damped by Grimme's formula. All the methods share these terms.", "rates": "Transition-state theory from the free reactants over each saddle, with Eckart's tunnelling. That is in series with their meeting, as hard spheres 5 Å across, and with the products' parting, by detailed balance with such a meeting (or for a single product, with its falling apart at kT/h). They're forward rates, in the limit of high pressure, with any complex in a steady state. An error of 10 kJ/mol changes one eightfold at 300 °C. The shared entropies' error can be tenfold too, and isn't in the spread."}, "known_errors": ["Against measurements on small molecules, ωB97M-V missed three of our five marks. Its reaction enthalpies are off by 7 kJ/mol on average (8%) in 27 cases with no transition metal, which passed, and by 20 (24%) in 14 with one, which missed. Its 16 rates of abstraction are off threefold on average, which passed. Its 12 other rates are off twentyfold, and their changes between like cases by 106%, which missed. The worst are its only two of transition metals: Ti(NMe2)4 with NH3 is ten million times too slow, for no known reason, and Fe(CO)4 with H2, which changes spin, 20,000 times too fast. Its 20 activation energies are off by 7 kJ/mol (42%), which missed. In that order CCSD(T), which lacks that Ti case, is off by 6%, 16%, elevenfold, eightfold and 21%. Four more cases have no calculated rate. Nearly all the rates are of silanes and germanes, and none is of Mo, W, Ru, Rh or Ir, nor of an exchange between centres, a silylation, an addition to an oxo or a transfer of O.", "In 47 random cases with a rate, most of them small, a separate search from other random starts gave one over ten times higher in 1 (2%), by 300,000 times, and over ten times lower in 2.", "DFT refines only the potential's lowest saddle for a stage, unless that fails. "], "molecules": {"Pt(CH2CHCH2)2": {"spin": "singlet", "charges_e": ["Pt +0.27"], "dipole_D": 0.32, "symmetry_number": 2}, "CH4": {"spin": "singlet", "reacting_bonds": ["C–H 1.10 Å, order 1.00"], "dipole_D": 0.0, "symmetry_number": 12}, "PtH(CH2CHCH2)2(CH3)": {"spin": "singlet", "reacting_bonds": ["Pt–C 2.09 Å, order 0.88", "Pt–H 1.57 Å, order 0.84"], "charges_e": ["Pt +0.44"], "dipole_D": 2.13, "symmetry_number": 1}}, "the_parted_bond_in_the_product": "C–H 2.44 Å, order 0.05", "reaction_enthalpy_at_298_K_kJ_mol": {"ωB97M-V": 116.6, "PW6B95-D3(BJ)": 125.6, "PBE0-D3(BJ)": 111.5, "r²SCAN-D4": 99.7, "CCSD(T)": 104.5, "range": "25.9 kJ/mol, 23% of their mean size", "signs": "agree"}, "of_which_zero_point_kJ_mol": 6.3, "reaction_entropy_at_298_K_J_mol_K": -134.4, "ωB97M-V_reaction_free_energy_at_1_bar_kJ_mol": {"100 °C": 166.9, "200 °C": 180.5, "300 °C": 193.9, "400 °C": 207.2}, "paths": [{"whole_spin": "singlet", "tries": 208, "path": "The lowest found. A lower one may exist.", "stages": [{"saddle_between": "the reactants' complex and the product, by descents on the potential, whose saddle is like this one", "imaginary_mode_cm-1": "893i", "enthalpy_over_the_free_reactants_at_298_K_kJ_mol": {"ωB97M-V": 180.0, "PW6B95-D3(BJ)": 191.1, "PBE0-D3(BJ)": 175.2, "r²SCAN-D4": 168.5, "CCSD(T)": 173.0, "range": "22.6 kJ/mol, 13% of their mean size", "signs": "agree"}, "of_which_zero_point_kJ_mol": -2.7, "entropy_at_298_K_J_mol_K": -127.5, "parting": ["C–H 1.54 Å, order 0.43"], "forming": ["Pt–C 2.22 Å, order 0.56", "Pt–H 1.60 Å, order 0.57"], "charge_on_the_first_reactants_atoms_e": 0.07, "structure_Å": "Pt 0.00 0.00 0.00; C -0.42 2.09 0.38; H -1.17 2.43 -0.34; H 0.41 2.79 0.55; C -0.85 1.29 1.49; H -0.28 1.30 2.43; C -1.82 0.28 1.26; H -2.64 0.47 0.56; H -2.04 -0.44 2.05; C 2.15 -0.38 0.72; H 2.63 0.29 1.44; H 2.68 -0.52 -0.23; C 1.25 -1.35 1.17; H 0.97 -1.39 2.23; C 0.47 -2.09 0.21; H -0.29 -2.78 0.60; H 0.96 -2.44 -0.70; C 0.57 0.08 -2.14; H -0.78 0.00 -1.40; H 1.34 0.87 -2.10; H -0.10 0.33 -2.97; H 1.03 -0.89 -2.36"}]}], "rates": {"°C": [100, 200, 300, 400], "log10_rate_constant_cm3_per_molecule_and_s": {"ωB97M-V": [-38.1, -32.7, -29.1, -26.5], "PW6B95-D3(BJ)": [-39.6, -33.9, -30.1, -27.4], "PBE0-D3(BJ)": [-37.4, -32.1, -28.6, -26.2], "r²SCAN-D4": [-36.4, -31.4, -28.0, -25.6], "CCSD(T)": [-37.1, -31.9, -28.4, -26.0], "range": [3.2, 2.5, 2.1, 1.8]}, "ωB97M-V_log10_chance_per_collision": [-28.8, -23.5, -19.9, -17.4], "ωB97M-V_limited_at_300_°C_by": "a saddle", "ωB97M-V_tunnelling_factor_at_the_highest_saddle": [1.7, 1.4, 1.2, 1.2]}, "doubts": ["A single product has to lose its energy in collisions, so at a reactor's low pressure the rate can be far lower, or the product may fall apart in another way.", "Some of these results are doubtful; see the notes after them."], "notes_on_the_results": {"doubts": ["In ωB97X-D3(BJ) PtH(CH2CHCH2)2(CH3) has a singlet form at least 116 kJ/mol lower, in which a new C–H bond has formed and a ligand has left the Pt, so it may not last."]}, "run_times": ["search over shapes, conformers and spins, with the learned potential OrbMol-v2, 3 runs (5 to 22 atoms): 9 to 200 s each on 4 vCPUs (AMD EPYC, Intel Xeon).", "ωB97X-D3(BJ) relaxations and vibrations, and single points in four functionals, in PySCF, 2 runs (17 to 22 atoms): 759 to 1,202 s each on 8 vCPUs (AMD EPYC).", "ωB97X-D3(BJ) relaxations and vibrations, and single points in four functionals, in PySCF (5 atoms): 15 s on 4 vCPUs (AMD EPYC).", "search for a reaction's path, with the learned potential OrbMol-v2, 2 runs (22 atoms): 1,338 to 1,468 s each on 16 vCPUs (AMD EPYC, Intel Xeon).", "ωB97X-D3(BJ) saddle search and vibrations, and single points in four functionals, in PySCF (22 atoms): 1,219 s on 8 vCPUs (AMD EPYC).", "CCSD(T) in a triple-zeta basis, and MP2 in that and a quadruple-zeta one, in PySCF, 3 runs (17 to 22 atoms): 2,247 to 7,557 s each on 32 vCPUs (AMD EPYC, Intel Xeon).", "CCSD(T) in a triple-zeta basis, and MP2 in that and a quadruple-zeta one, in PySCF (5 atoms): 7 s on 4 vCPUs (AMD EPYC)."]}